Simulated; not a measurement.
{"subject": "Diffusion of In along the (10-11)[1-210] symmetric tilt boundary of Ru (hcp)", "series": ["Solutes and the host's own atoms diffusing along the (10-11)[1-210] symmetric tilt boundary of Ru (hcp), in which the moving element changes", "Diffusion of In along grain boundaries of Ru (hcp), in which the boundary changes", "Diffusion of In along the (10-11)[1-210] symmetric tilt boundary of metals, in which the host changes"], "method": "Plane-wave PAW r²SCAN, at a cutoff of 450 eV, with no spin–orbit coupling, zero-point energy, tunnelling or entropy. The periodic cell has 140 sites and one defect, 8.3 Å from its images. Its size is fixed, as are the atoms at its second boundary, 14.4 Å away. The perfect crystal's cell has 96 sites, and meshes that are about as dense. A learned potential proposed the defect's forms and the hops between them, some of several atoms at once, within about 4.5 Å of the boundary. An optimiser of ours then relaxed on r²SCAN's forces the forms that might be lowest, and the forms and saddles of the lowest routes, aiming at 0.03 eV/Å, on 6 k-points and with a Gaussian smearing of 0.25 eV. Those runs had no spin. It passed by those of the host's hops that the potential, corrected by the case's DFT results, put about 0.3 eV or more under their route's top. Hops in which atoms pass from site to site in a ring round the cell were left out. Each relaxed hop was traced from end to end, in steps that move no atom by more than about 1 Å, so a short one may have no points but its ends and its top. No frequencies were calculated. Each energy is a single point on 29 k-points, with a search for lower electronic states, extrapolated from a smearing of 0.15 eV. There the program solves a few k-points and interpolates to the rest, and the search's trials take a coarser mesh. The other methods are such single points on r²SCAN's deciding structures, on 29 k-points, scaled to their own volume of Ru: PBEsol (360 eV, lengths × 0.9954) and RPBE (360 eV, lengths × 1.0116). Lengths, charges and moments are r²SCAN's. A route is a chain of hops that carries In on without end, at least partly along the named direction, and its migration barrier is its highest point over that defect's lowest form. A guest and its vacancy or extra atom travel together, within about half the cell's width, so routes on which they part are left out. Each activation energy counts from the lowest state in its own cell, so where the boundary binds the mover it can have a higher one than the crystal and still carry more. An activation energy adds the cost of forming that defect from the lowest state of In in the same cell, with the host's atoms taken from or given to the perfect crystal.", "known_errors": "In random cases without a gap, a second search, twice as hard and on another potential, changed the easiest direction's value by 0.03 eV on average (2% of the mean value), and by over 0.1 eV in 4 of 32, and the other direction's by 0.02 eV on average (1% of the mean value), and by over 0.1 eV in 3 of 32. In tests, mostly of metals' grain boundaries, a new search in a cell of about twice the area changed the easiest direction's value by 0.15 eV on average (8% of the mean value), and by over 0.1 eV in 7 of 12, and the other direction's by 0.13 eV on average (6% of the mean value), and by over 0.1 eV in 3 of 11. One ordered boundary or interface at 0 K isn't a real one, which is more disordered and has many routes.", "lab_check": "This sort missed its lab check, of activation energies in metals. Differences between guests in one metal were off by 0.41 eV, or 148% of their measured size. Differences between metals' self-diffusion were off by 0.50 eV, or 54% of their measured size. Most guests' measurements are of the triple product, which includes segregation, and were compared with the route's top over the guest in the perfect crystal. The median of three of our higher-energy boundaries stood for a polycrystal. Each was taken in its easiest direction, though a real polycrystal needs the harder ones too.", "clean_boundary": {"method": "r²SCAN", "crystal": "hcp", "disorientation_deg": 57.59, "energy_J_m2": 0.591, "excess_volume_A": 0.06, "work_of_separation_J_m2": 5.73, "roomiest_hole_radius_A": 1.89, "roomiest_hole_radius_in_the_bulk_A": 1.89, "repeat_in_coincidence_cells": 1, "found_by": "A search of 1,969 trials on interatomic potentials, ranked by the learned PET-MAD, varied the grains' slide, the boundary's number of atoms and its repeat, at the crystal's composition. r²SCAN relaxed the lowest candidates, and this is the lowest of those that ended soundly, or the simplest that ties with it."}, "in_the_perfect_crystal": [{"defect": "In on a site", "searched": {"PET-MAD": {"starts": 5, "forms": 1}, "r²SCAN": {"forms": 1}}, "forms": [{"form": "A", "In": {"neighbours_A": {"Ru": [2.72, 2.72, 2.72, 2.72, 2.72, 2.72, 2.76, 2.76, 2.76, 2.76, 2.77, 2.77]}, "next_atom_beyond_those_A": 3.78, "Voronoi_volume_A3": 14.6, "from_the_nearest_Ru_site_A": 0.0, "Bader_charge_e": 0.59}, "over_the_lowest_form_eV": {"r²SCAN": 0.0}}], "lowest_form_over_the_lowest_state_of_In_here_eV": {"r²SCAN": 0.0, "PBEsol": 0.0, "RPBE": 0.0}}, {"defect": "In in place of Ru, with one Ru vacancy", "searched": {"PET-MAD": {"starts": 40, "forms": 9, "paths": 34}, "r²SCAN": {"forms": 3, "paths": 3, "further_tops_looked_at": 1}}, "forms": [{"form": "A", "In": {"neighbours_A": {"Ru": [2.67, 2.67, 2.7, 2.7, 2.76, 2.76, 2.77, 2.82, 2.82, 2.83, 2.83]}, "next_atom_beyond_those_A": 3.67, "Voronoi_volume_A3": 16.2, "from_the_nearest_Ru_site_A": 0.16, "Bader_charge_e": 0.57}, "emptiest_Ru_site_before_it_was_emptied": {"neighbours_A": {"Ru": [2.64, 2.64, 2.64, 2.64, 2.64, 2.64, 2.7, 2.7, 2.7, 2.7, 2.7, 2.7]}, "next_atom_beyond_those_A": 3.78, "Voronoi_volume_A3": 13.5}, "nearest_atom_to_that_site_now_A": 2.48, "In_to_that_A": 2.48, "over_the_lowest_form_eV": {"r²SCAN": 0.0}}, {"form": "B", "In": {"neighbours_A": {"Ru": [2.68, 2.68, 2.71, 2.71, 2.71, 2.73, 2.77, 2.77, 2.81, 2.82, 2.91]}, "next_atom_beyond_those_A": 3.66, "Voronoi_volume_A3": 16.0, "from_the_nearest_Ru_site_A": 0.14, "Bader_charge_e": 0.55}, "emptiest_Ru_site_before_it_was_emptied": {"neighbours_A": {"Ru": [2.64, 2.64, 2.64, 2.64, 2.64, 2.64, 2.7, 2.7, 2.7, 2.7, 2.7, 2.7]}, "next_atom_beyond_those_A": 3.78, "Voronoi_volume_A3": 13.5}, "nearest_atom_to_that_site_now_A": 2.57, "In_to_that_A": 2.57, "over_the_lowest_form_eV": {"r²SCAN": 0.08}}], "lowest_form_over_the_lowest_state_of_In_here_eV": {"r²SCAN": 2.29, "PBEsol": 2.49, "RPBE": 2.14}, "main_hops": [{"hop": 1, "between_forms": ["B", "B"], "atoms_that_move_A": [["In", 2.43]], "In_at_the_top": {"neighbours_A": {"Ru": [2.48, 2.53, 2.53, 2.59, 2.91, 2.91, 2.91, 2.91]}, "next_atom_beyond_those_A": 3.49, "Voronoi_volume_A3": 17.8, "Bader_charge_e": 0.62}, "top_over_its_two_ends_eV": {"r²SCAN": [0.97, 0.97]}, "top_over_the_lowest_form_eV": {"r²SCAN": 1.05}}, {"hop": 2, "between_forms": ["B", "one that isn't listed"], "atoms_that_move_A": [["Ru", 2.6]], "Ru_at_the_top": {"neighbours_A": {"Ru": [2.39, 2.44, 2.44, 2.53, 2.79, 2.79, 2.84, 2.84]}, "next_atom_beyond_those_A": 3.44, "Voronoi_volume_A3": 16.8, "Bader_charge_e": 0.07}, "top_over_the_lowest_form_eV": {"r²SCAN": 2.45}}, {"hop": 3, "between_forms": ["B", "B"], "atoms_that_move_A": [["Ru", 2.8]], "Ru_at_the_top": {"neighbours_A": {"Ru": [2.34, 2.48, 2.48, 2.79, 2.79, 2.79, 2.79], "In": [2.63]}, "next_atom_beyond_those_A": 3.43, "Voronoi_volume_A3": 16.9, "Bader_charge_e": 0.0}, "top_over_its_two_ends_eV": {"r²SCAN": [2.39, 2.39]}, "top_over_the_lowest_form_eV": {"r²SCAN": 2.47}}], "lowest_route_in_any_direction": {"hops_in_a_repeat": 5, "repeat_A": 2.7, "highest_hop": 3, "migration_barrier_eV": {"r²SCAN": 2.47, "PBEsol": 2.56, "RPBE": 2.29}}}, {"defect": "In as an interstitial, or on a site beside an interstitial Ru atom", "not_calculated": "The learned potential put this defect's forms, and any routes that it found, over 1 eV above another's."}], "at_the_boundary": [{"defect": "In on a site", "searched": {"PET-MAD": {"starts": 22, "forms": 6}, "r²SCAN": {"forms": 1}}, "forms": [{"form": "A", "In": {"height_A": 0.0, "neighbours_A": {"Ru": [2.67, 2.68, 2.68, 2.78, 2.78, 2.81, 2.81, 2.81, 2.81, 2.94, 2.94, 2.94, 2.94]}, "next_atom_beyond_those_A": 3.72, "Voronoi_volume_A3": 15.2, "from_the_nearest_Ru_site_A": 0.01, "Bader_charge_e": 0.6}, "over_the_lowest_form_eV": {"r²SCAN": 0.0}}], "lowest_form_over_the_lowest_state_of_In_here_eV": {"r²SCAN": 0.0, "PBEsol": 0.0, "RPBE": 0.0}}, {"defect": "In in place of Ru, with one Ru vacancy", "searched": {"PET-MAD": {"starts": 134, "forms": 110, "paths": 331}, "r²SCAN": {"forms": 13, "paths": 11, "further_tops_looked_at": 7}}, "forms": [{"form": "A", "In": {"height_A": 1.93, "neighbours_A": {"Ru": [2.7, 2.7, 2.73, 2.76, 2.76, 2.78, 2.78, 2.92, 2.92, 2.95, 2.95]}, "next_atom_beyond_those_A": 3.45, "Voronoi_volume_A3": 17.0, "from_the_nearest_Ru_site_A": 0.36, "Bader_charge_e": 0.58}, "emptiest_Ru_site_before_it_was_emptied": {"height_A": 0.0, "neighbours_A": {"Ru": [2.53, 2.53, 2.61, 2.61, 2.61, 2.61, 2.62, 2.62, 2.62, 2.7, 2.7]}, "next_atom_beyond_those_A": 3.7, "Voronoi_volume_A3": 13.0}, "nearest_atom_to_that_site_now_A": 2.18, "In_to_that_A": 2.18, "over_the_lowest_form_eV": {"r²SCAN": 0.0}}, {"form": "B", "In": {"height_A": 2.25, "neighbours_A": {"Ru": [2.58, 2.65, 2.67, 2.7, 2.73, 2.78, 2.88, 2.9, 2.92, 2.97, 3.04]}, "next_atom_beyond_those_A": 3.44, "Voronoi_volume_A3": 16.7, "from_the_nearest_Ru_site_A": 0.23, "Bader_charge_e": 0.58}, "emptiest_Ru_site_before_it_was_emptied": {"height_A": 2.28, "neighbours_A": {"Ru": [2.53, 2.61, 2.63, 2.63, 2.68, 2.68, 2.68, 2.68, 2.7, 2.7, 2.89, 2.89]}, "next_atom_beyond_those_A": 3.7, "Voronoi_volume_A3": 13.7}, "nearest_atom_to_that_site_now_A": 2.42, "In_to_that_A": 2.48, "over_the_lowest_form_eV": {"r²SCAN": 0.77}}, {"form": "C", "In": {"height_A": 2.24, "neighbours_A": {"Ru": [2.59, 2.67, 2.69, 2.71, 2.77, 2.77, 2.78, 2.78, 2.79, 2.8, 2.94, 2.94]}, "next_atom_beyond_those_A": 3.68, "Voronoi_volume_A3": 14.9, "from_the_nearest_Ru_site_A": 0.06, "Bader_charge_e": 0.56}, "emptiest_Ru_site_before_it_was_emptied": {"height_A": 0.0, "neighbours_A": {"Ru": [2.53, 2.53, 2.61, 2.61, 2.61, 2.61, 2.62, 2.62, 2.62, 2.7, 2.7]}, "next_atom_beyond_those_A": 3.7, "Voronoi_volume_A3": 13.0}, "nearest_atom_to_that_site_now_A": 2.39, "In_to_that_A": 3.68, "over_the_lowest_form_eV": {"r²SCAN": 0.78}}, {"form": "D", "In": {"height_A": 0.05, "neighbours_A": {"Ru": [2.65, 2.67, 2.68, 2.76, 2.78, 2.79, 2.8, 2.84, 2.85, 2.93, 2.94, 2.97]}, "next_atom_beyond_those_A": 3.7, "Voronoi_volume_A3": 15.9, "from_the_nearest_Ru_site_A": 0.06, "Bader_charge_e": 0.56}, "emptiest_Ru_site_before_it_was_emptied": {"height_A": 2.28, "neighbours_A": {"Ru": [2.53, 2.61, 2.63, 2.63, 2.68, 2.68, 2.68, 2.68, 2.7, 2.7, 2.89, 2.89]}, "next_atom_beyond_those_A": 3.7, "Voronoi_volume_A3": 13.7}, "nearest_atom_to_that_site_now_A": 2.47, "In_to_that_A": 2.83, "over_the_lowest_form_eV": {"r²SCAN": 0.94}}, {"form": "E", "In": {"height_A": 2.19, "neighbours_A": {"Ru": [2.58, 2.66, 2.7, 2.73, 2.75, 2.78, 2.8, 2.82, 2.83, 2.84, 2.89]}, "next_atom_beyond_those_A": 3.6, "Voronoi_volume_A3": 16.0, "from_the_nearest_Ru_site_A": 0.11, "Bader_charge_e": 0.55}, "emptiest_Ru_site_before_it_was_emptied": {"height_A": 0.0, "neighbours_A": {"Ru": [2.62, 2.62, 2.62, 2.7, 2.7, 2.72, 2.72, 2.72, 2.72, 2.89, 2.89, 2.89, 2.89]}, "next_atom_beyond_those_A": 3.77, "Voronoi_volume_A3": 14.1}, "nearest_atom_to_that_site_now_A": 2.54, "In_to_that_A": 2.78, "over_the_lowest_form_eV": {"r²SCAN": 1.31}}], "lowest_form_over_the_lowest_state_of_In_here_eV": {"r²SCAN": 1.27, "PBEsol": 1.42, "RPBE": 1.2}, "main_hops": [{"hop": 1, "between_forms": ["B", "B"], "atoms_that_move_A": [["In", 2.26]], "In_at_the_top": {"height_A": 2.08, "neighbours_A": {"Ru": [2.53, 2.61, 2.61, 2.66, 2.74, 2.74, 2.82, 2.82]}, "next_atom_beyond_those_A": 3.52, "Voronoi_volume_A3": 17.9, "Bader_charge_e": 0.58}, "top_over_its_two_ends_eV": {"r²SCAN": [0.36, 0.36]}, "top_over_the_lowest_form_eV": {"r²SCAN": 1.13}}, {"hop": 2, "between_forms": ["C", "B"], "atoms_that_move_A": [["Ru", 2.29]], "Ru_at_the_top": {"height_A": 1.02, "neighbours_A": {"Ru": [2.49, 2.5, 2.58, 2.61, 2.74, 2.85, 2.98, 3.0], "In": [3.0]}, "next_atom_beyond_those_A": 3.22, "Voronoi_volume_A3": 17.0, "Bader_charge_e": 0.03, "moment_muB": 0.69}, "top_over_its_two_ends_eV": {"r²SCAN": [1.49, 1.49]}, "top_over_the_lowest_form_eV": {"r²SCAN": 2.26}}, {"hop": 3, "between_forms": ["D", "E"], "atoms_that_move_A": [["In", 2.72]], "In_at_the_top": {"height_A": 1.32, "neighbours_A": {"Ru": [2.48, 2.48, 2.51, 2.67, 2.88, 2.9, 2.9, 3.02]}, "next_atom_beyond_those_A": 3.41, "Voronoi_volume_A3": 18.3, "Bader_charge_e": 0.6}, "top_over_its_two_ends_eV": {"r²SCAN": [1.44, 1.07]}, "top_over_the_lowest_form_eV": {"r²SCAN": 2.38}}, {"hop": 4, "between_forms": ["A", "E"], "atoms_that_move_A": [["Ru", 2.7]], "Ru_at_the_top": {"height_A": 0.22, "neighbours_A": {"Ru": [2.37, 2.37, 2.54, 2.72, 2.84], "In": [2.6]}, "next_atom_beyond_those_A": 2.99, "Voronoi_volume_A3": 17.4, "Bader_charge_e": -0.01}, "top_over_its_two_ends_eV": {"r²SCAN": [2.99, 1.68]}, "top_over_the_lowest_form_eV": {"r²SCAN": 2.99}}], "lowest_route_along_[1-210]": {"hops_in_a_repeat": 5, "repeat_A": {"[1-210]": 2.7, "[10-1-2]": 0.0}, "highest_hop": 2, "migration_barrier_eV": {"r²SCAN": 2.26, "PBEsol": 2.33, "RPBE": 2.1}}, "lowest_route_along_[10-1-2]": {"hops_in_a_repeat": 13, "repeat_A": {"[1-210]": 1.35, "[10-1-2]": 4.86}, "highest_hop": 4, "migration_barrier_eV": {"r²SCAN": 2.99, "PBEsol": 3.12, "RPBE": 2.79}}}, {"defect": "In as an interstitial, or on a site beside an interstitial Ru atom", "not_calculated": "The learned potential put this defect's forms, and any routes that it found, over 1 eV above another's."}], "result": {"in the perfect crystal": {"carried_in_r²SCAN_by": "In in place of Ru, with one Ru vacancy", "activation_energy_eV": {"r²SCAN": 4.77, "PBEsol": 5.04, "RPBE": 4.43}}, "along [1-210]": {"carried_in_r²SCAN_by": "In in place of Ru, with one Ru vacancy", "activation_energy_eV": {"r²SCAN": 3.54, "PBEsol": 3.75, "RPBE": 3.3}}, "along [10-1-2]": {"carried_in_r²SCAN_by": "In in place of Ru, with one Ru vacancy", "activation_energy_eV": {"r²SCAN": 4.26, "PBEsol": 4.54, "RPBE": 3.99}}, "segregation_energy_eV_negative_if_bound": {"r²SCAN": -0.34, "PBEsol": -0.35, "RPBE": -0.34}, "easiest_top_over_the_lowest_state_in_the_perfect_crystal_eV": {"r²SCAN": 3.19, "PBEsol": 3.4, "RPBE": 2.96}, "easiest_direction_less_the_perfect_crystal_eV": {"r²SCAN": -1.23, "PBEsol": -1.29, "RPBE": -1.14}, "agreement": "The methods agree on the sign. In r²SCAN, PBEsol and RPBE the activation energy is lower along the boundary. They span 0.15 eV, or 12% of the largest.", "with_the_segregation_energy_counted": {"about": "That difference plus the segregation energy is the change in the activation energy of the flux of In, while it's dilute and in equilibrium with the perfect crystal. A strongly bound one soon fills its sites, and then gains less.", "easiest_direction_less_the_perfect_crystal_eV": {"r²SCAN": -1.58, "PBEsol": -1.65, "RPBE": -1.47}, "agreement": "The methods agree on the sign. In r²SCAN, PBEsol and RPBE that flux has a lower activation energy along the boundary. They span 0.18 eV, or 11% of the largest."}, "log10_rates": {"about": "The common logarithm of (kT/h) exp(−E/kT), per second, with that activation energy as E. The prefactor is assumed, and entropies and correlation are left out, so it may be off by a few powers of ten.", "at_100_C": {"easiest direction": {"r²SCAN": -34.9, "PBEsol": -37.8, "RPBE": -31.7, "spread": 6.1}, "perfect crystal": {"r²SCAN": -51.5, "PBEsol": -55.2, "RPBE": -46.9, "spread": 8.3}}, "at_400_C": {"easiest direction": {"r²SCAN": -13.4, "PBEsol": -14.9, "RPBE": -11.6, "spread": 3.3}, "perfect crystal": {"r²SCAN": -22.6, "PBEsol": -24.6, "RPBE": -20.0, "spread": 4.6}}}}, "structures": {"of": "In in place of Ru, with one Ru vacancy, at the boundary, relaxed in r²SCAN", "cell_A": [[6.7603, -4.8633, 0.0], [6.7603, 4.8633, 0.0], [0.0, 0.0, 28.8611]], "boundary_at_z_A": 14.43, "symbols": "Ru Ru Ru Ru Ru Ru Ru Ru Ru Ru Ru Ru Ru Ru Ru Ru Ru Ru Ru Ru Ru Ru Ru Ru Ru Ru Ru Ru Ru Ru Ru Ru Ru Ru Ru Ru Ru Ru Ru Ru Ru Ru Ru Ru Ru Ru Ru Ru Ru Ru Ru Ru Ru Ru Ru Ru Ru Ru Ru Ru Ru Ru Ru Ru Ru Ru Ru Ru Ru Ru Ru Ru Ru Ru Ru Ru Ru Ru Ru Ru Ru Ru Ru Ru Ru Ru Ru Ru Ru Ru Ru Ru Ru Ru Ru Ru Ru Ru Ru Ru Ru Ru Ru Ru Ru Ru Ru Ru Ru Ru Ru Ru Ru Ru Ru Ru Ru Ru Ru Ru Ru Ru Ru Ru Ru Ru Ru Ru Ru Ru Ru Ru Ru Ru Ru Ru Ru Ru In", "lowest_form_A": [[2.03, 2.2, 0.0], [0.68, 4.43, 0.0], [0.68, 0.77, 1.88], [0.68, 0.77, 26.98], [4.73, 2.2, 0.0], [3.38, 4.43, 0.0], [3.38, 0.77, 1.88], [3.38, 0.77, 26.98], [7.44, 2.2, 0.0], [6.08, 4.43, 0.0], [6.08, 0.77, 1.88], [6.08, 0.77, 26.98], [10.14, 2.2, 0.0], [8.79, 4.43, 0.0], [8.79, 0.77, 1.88], [8.79, 0.77, 26.98], [12.84, 2.2, 0.0], [11.49, 4.43, 0.0], [11.49, 0.77, 1.88], [11.49, 0.77, 26.98], [0.67, 3.34, 2.28], [2.03, 1.85, 3.98], [-0.68, 4.47, 4.3], [0.67, 2.97, 6.03], [2.03, 0.74, 6.36], [-0.68, 4.11, 8.07], [0.67, 1.86, 8.43], [2.03, 0.36, 10.11], [-0.68, 3.0, 10.45], [0.67, 4.16, 12.54], [-0.68, 2.7, 14.57], [0.67, 4.1, 16.32], [0.67, 1.51, 16.61], [-0.67, 2.99, 18.39], [2.02, 0.38, 18.73], [0.67, 1.86, 20.44], [-0.68, 4.11, 20.79], [2.03, 0.75, 22.5], [0.68, 2.99, 22.84], [-0.68, 4.47, 24.56], [2.03, 1.86, 24.88], [0.68, 3.35, 26.58], [3.38, 3.34, 2.28], [4.73, 1.85, 3.98], [2.03, 4.47, 4.3], [3.38, 2.98, 6.02], [4.73, 0.74, 6.37], [2.03, 4.1, 8.07], [3.38, 1.87, 8.41], [4.72, 0.38, 10.14], [2.02, 3.0, 10.45], [3.42, 1.48, 12.17], [3.36, 4.07, 12.55], [2.03, 2.7, 14.58], [3.35, 0.41, 14.43], [3.39, 4.11, 16.34], [3.36, 1.5, 16.7], [2.02, 2.99, 18.39], [4.74, 0.38, 18.73], [3.38, 1.87, 20.44], [2.03, 4.11, 20.79], [4.73, 0.75, 22.49], [3.38, 2.99, 22.84], [2.03, 4.47, 24.56], [4.73, 1.86, 24.88], [3.38, 3.34, 26.58], [6.08, 3.34, 2.28], [7.44, 1.86, 3.98], [4.73, 4.47, 4.3], [6.08, 2.98, 6.02], [7.43, 0.73, 6.38], [4.74, 4.12, 8.1], [6.08, 1.86, 8.42], [7.43, 0.36, 10.14], [4.75, 2.99, 10.48], [6.07, 1.47, 12.15], [6.06, 3.98, 12.57], [4.72, 2.66, 14.45], [6.05, 0.43, 14.44], [6.1, 4.11, 16.31], [6.08, 1.52, 16.71], [4.74, 3.01, 18.38], [7.43, 0.38, 18.73], [6.08, 1.88, 20.45], [4.73, 4.12, 20.78], [7.43, 0.75, 22.49], [6.08, 2.99, 22.84], [4.73, 4.47, 24.56], [7.44, 1.86, 24.88], [6.08, 3.34, 26.58], [8.79, 3.34, 2.28], [10.14, 1.85, 3.98], [7.44, 4.47, 4.3], [8.79, 2.98, 6.02], [10.14, 0.74, 6.37], [7.44, 4.1, 8.07], [8.78, 1.86, 8.42], [10.15, 0.38, 10.14], [7.43, 3.0, 10.47], [8.8, 1.47, 12.15], [8.81, 3.98, 12.58], [7.43, 2.67, 14.43], [8.81, 0.43, 14.44], [8.77, 4.1, 16.31], [8.78, 1.52, 16.71], [7.43, 3.0, 18.41], [10.13, 0.38, 18.73], [8.78, 1.88, 20.45], [7.43, 4.12, 20.8], [10.14, 0.74, 22.49], [8.79, 2.99, 22.84], [7.44, 4.48, 24.56], [10.14, 1.86, 24.88], [8.79, 3.34, 26.58], [11.49, 3.34, 2.28], [12.84, 1.85, 3.98], [10.14, 4.47, 4.3], [11.49, 2.98, 6.02], [12.84, 0.74, 6.36], [10.13, 4.12, 8.1], [11.49, 1.87, 8.41], [12.84, 0.36, 10.11], [10.12, 2.99, 10.48], [11.45, 1.48, 12.17], [11.5, 4.07, 12.55], [10.15, 2.66, 14.45], [11.52, 0.41, 14.43], [11.48, 4.11, 16.33], [11.5, 1.5, 16.7], [10.12, 3.01, 18.38], [12.84, 0.38, 18.73], [11.49, 1.87, 20.44], [10.14, 4.12, 20.78], [12.84, 0.75, 22.5], [11.49, 2.99, 22.84], [10.14, 4.47, 24.56], [12.84, 1.86, 24.88], [11.49, 3.34, 26.58], [0.67, 1.43, 12.5]], "top_of_the_easiest_route_A": [[2.03, 2.2, 0.0], [0.68, 4.43, 0.0], [0.68, 0.77, 1.88], [0.68, 0.77, 26.98], [4.73, 2.2, 0.0], [3.38, 4.43, 0.0], [3.38, 0.77, 1.88], [3.38, 0.77, 26.98], [7.44, 2.2, 0.0], [6.08, 4.43, 0.0], [6.08, 0.77, 1.88], [6.08, 0.77, 26.98], [10.14, 2.2, 0.0], [8.79, 4.43, 0.0], [8.79, 0.77, 1.88], [8.79, 0.77, 26.98], [12.84, 2.2, 0.0], [11.49, 4.43, 0.0], [11.49, 0.77, 1.88], [11.49, 0.77, 26.98], [0.67, 3.34, 2.28], [2.03, 1.85, 3.97], [-0.68, 4.46, 4.3], [0.67, 2.97, 6.02], [2.02, 0.74, 6.35], [-0.7, 4.11, 8.07], [0.67, 1.85, 8.41], [2.05, 0.32, 10.07], [-0.71, 3.0, 10.43], [0.66, 4.18, 12.56], [-0.67, 2.7, 14.56], [0.75, 0.39, 14.47], [0.66, 4.15, 16.36], [0.69, 1.54, 16.72], [-0.69, 3.04, 18.39], [2.04, 0.4, 18.74], [0.68, 1.89, 20.45], [-0.68, 4.13, 20.79], [2.03, 0.76, 22.5], [0.68, 3.0, 22.85], [-0.68, 4.48, 24.57], [2.03, 1.86, 24.89], [0.68, 3.35, 26.58], [3.38, 3.34, 2.28], [4.73, 1.85, 3.97], [2.02, 4.46, 4.3], [3.38, 2.97, 6.01], [4.73, 0.73, 6.35], [2.02, 4.1, 8.04], [3.38, 1.85, 8.41], [4.72, 0.36, 10.12], [2.07, 3.03, 10.36], [3.5, 0.98, 13.42], [3.35, 3.84, 12.6], [2.03, 2.77, 14.62], [3.39, 4.14, 16.35], [3.38, 1.51, 16.59], [2.04, 3.0, 18.4], [4.73, 0.4, 18.74], [3.38, 1.88, 20.44], [2.03, 4.13, 20.8], [4.74, 0.76, 22.5], [3.38, 3.0, 22.85], [2.03, 4.48, 24.57], [4.73, 1.86, 24.89], [3.38, 3.35, 26.58], [6.08, 3.34, 2.28], [7.44, 1.85, 3.98], [4.73, 4.46, 4.3], [6.08, 2.98, 6.01], [7.42, 0.72, 6.37], [4.74, 4.1, 8.08], [6.08, 1.85, 8.41], [7.42, 0.35, 10.14], [4.7, 2.96, 10.48], [6.0, 1.46, 12.15], [6.07, 4.0, 12.58], [4.74, 2.78, 14.58], [5.98, 0.42, 14.42], [6.11, 4.16, 16.36], [6.08, 1.54, 16.71], [4.72, 3.0, 18.4], [7.44, 0.4, 18.74], [6.08, 1.89, 20.45], [4.73, 4.13, 20.79], [7.44, 0.76, 22.5], [6.08, 3.0, 22.85], [4.73, 4.48, 24.57], [7.44, 1.86, 24.89], [6.08, 3.35, 26.58], [8.79, 3.34, 2.28], [10.14, 1.85, 3.98], [7.44, 4.46, 4.3], [8.78, 2.97, 6.01], [10.14, 0.72, 6.36], [7.45, 4.08, 8.09], [8.79, 1.84, 8.41], [10.15, 0.35, 10.15], [7.44, 2.96, 10.48], [8.81, 1.44, 12.14], [8.76, 3.92, 12.56], [7.42, 2.66, 14.44], [8.8, 0.44, 14.44], [8.79, 4.12, 16.35], [8.79, 1.54, 16.73], [7.45, 3.04, 18.4], [10.14, 0.4, 18.74], [8.79, 1.89, 20.46], [7.44, 4.13, 20.79], [10.14, 0.76, 22.5], [8.79, 3.0, 22.85], [7.44, 4.48, 24.57], [10.14, 1.86, 24.88], [8.79, 3.35, 26.59], [11.49, 3.34, 2.28], [12.84, 1.84, 3.97], [10.14, 4.46, 4.3], [11.49, 2.97, 6.01], [12.84, 0.73, 6.36], [10.13, 4.09, 8.06], [11.49, 1.85, 8.41], [12.82, 0.32, 10.09], [10.14, 2.97, 10.46], [11.44, 1.41, 12.14], [11.57, 3.91, 12.54], [10.15, 2.7, 14.43], [11.51, 0.44, 14.42], [11.48, 4.11, 16.33], [11.49, 1.54, 16.71], [10.14, 3.02, 18.42], [12.84, 0.41, 18.75], [11.49, 1.89, 20.46], [10.14, 4.13, 20.8], [12.84, 0.76, 22.5], [11.49, 3.0, 22.85], [10.14, 4.48, 24.57], [12.84, 1.86, 24.89], [11.49, 3.35, 26.58], [0.82, 1.54, 12.17]]}, "run_times": ["search for forms and paths on the learned potential PET-MAD, 13 runs (95 to 140 atoms): 2 to 2,352 s each on 8 vCPUs (AMD EPYC, Intel Xeon).", "search for forms and paths on the learned potential PET-MAD, 2 runs (139 to 141 atoms): 633 to 7,581 s each on 16 vCPUs (AMD EPYC, Intel Xeon).", "force constants on the learned potential PET-MAD, from which DFT's optimiser starts, 9 runs (139 to 140 atoms): 40 to 231 s each on 8 vCPUs (AMD EPYC, Intel Xeon).", "r²SCAN relaxations of forms, paths and saddles in the DFT code, 10 runs (139 to 140 atoms): 20 to 101 s each on one H100.", "r²SCAN single point, with a search for lower electronic states, in the DFT code, 10 runs (139 to 140 atoms): 46 to 67 s each on one H100.", "PBEsol stresses of the perfect crystal, for its lattice, in the DFT code (2 atoms): 13 s on 16 vCPUs (AMD EPYC).", "PBEsol single point, with a search for lower electronic states, in the DFT code, 4 runs (139 to 140 atoms): 24 to 27 s each on one H100.", "RPBE stresses of the perfect crystal, for its lattice, in the DFT code (2 atoms): 13 s on 16 vCPUs (AMD EPYC).", "RPBE single point, with a search for lower electronic states, in the DFT code, 4 runs (139 to 140 atoms): 24 to 36 s each on one H100.", "r²SCAN single point, with a search for lower electronic states, in the DFT code (140 atoms): 725 s on 16 vCPUs (AMD EPYC).", "PBEsol single point, with a search for lower electronic states, in the DFT code (140 atoms): 348 s on 16 vCPUs (AMD EPYC).", "RPBE single point, with a search for lower electronic states, in the DFT code (140 atoms): 343 s on 16 vCPUs (AMD EPYC).", "r²SCAN relaxations of forms, paths and saddles in the DFT code, 7 runs (95 to 96 atoms): 210 to 644 s each on 8 vCPUs (AMD EPYC 9755).", "r²SCAN single point, with a search for lower electronic states, in the DFT code, 7 runs (95 to 96 atoms): 676 to 1,070 s each on 8 vCPUs (AMD EPYC, AMD EPYC 9755).", "PBEsol single point, with a search for lower electronic states, in the DFT code, 5 runs (95 to 96 atoms): 238 to 498 s each on 8 vCPUs (AMD EPYC, AMD EPYC 9755).", "RPBE single point, with a search for lower electronic states, in the DFT code, 5 runs (95 to 96 atoms): 251 to 838 s each on 8 vCPUs (AMD EPYC, AMD EPYC 9755)."]}